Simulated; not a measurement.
{"series": "Clusters of 4 atoms on α-cristobalite SiO₂(101) with 4.9 single silanols per nm²", "what_changes": "the metal", "about": "These values are gathered from the members' own records, and the series may have further members that aren't given here. A pair of members is compared in the methods that have both. The methods disagree on it if two put it in opposite orders, each by more than any stated margin, and it's otherwise too close to tell if one is within that margin. Signs are counted likewise. A percentage is null where the mean size is within the margin. Agreement between methods doesn't show that they're right.", "quantities": [{"quantity": "heaped less flat, for the whole cluster (positive if flat is lower), in eV", "methods_and_checks": ["Slab DFT in our DFT code, on the lowest flat and heaped clusters that a search with learned potentials and DFT found. Each semilocal method relaxed those, and any hybrid's or VASP's values are single points. A positive binding is a gain. One that breaks or much stretches a bond of the slab counts as reacted, and is used only where no other was found, or where most clusters react. A cluster is heaped if an atom sits on top of others, or stands over 1.2 Å above one and clearly further from the slab, so an upright one counts. Any other is called flat, and can be tilted, puckered or even three-dimensional. Either may be a saddle. This method missed our own marks against measurements. In r²SCAN+rVV10, dimers' binding on metals had a median error of 47% (0.09 eV; always guessing the measured median gives 34%), too strong in 6 of 14, with the right sign in 10 of 11 changes over 0.1 eV. Lone atoms' binding, nearly all on metals, had a median error of 26% (0.53 eV; always guessing the measured median gives 15%), too strong in 21 of 26, with the right sign in 48 of 62 changes over 0.1 eV. Whether the flat cluster of six is the lower gave the observed wetting in 50 of 59 pairs, and wrongly said 'wets' in 9 and 'does not wet' in 0, while guessing that metals alone are wetted gets 50. No nitride, silica or passivated face was among these. The search can miss a form's lowest cluster, and the slab, its mesh or a sheet's cell can be too small. A search of twice the effort from another seed, on 25 random pairs whose surface mostly stays intact, ended over 0.1 eV lower for 8 of 129 structures and as much higher for 1 (by at most 1.2 eV, or 11% of that one's binding against free atoms). It found 6 forms that the first hadn't, and missed 3. With a denser mesh (and a metal one layer thicker) or a wider sheet, the binding per atom of 12 clusters of four against free atoms moved by at most 0.09 eV (2%). Heaped less flat moved by at most 0.11 eV (10% of its mean size), but for one case whose new search missed the lowest heap, by 2.0 eV."], "members": [{"member": "Ag", "note": "Its own record lists doubts.", "r²SCAN+rVV10": 0.02, "PBEsol": -0.02, "rev-vdW-DF2": -0.01, "HSE06+D3(BJ)": -0.01}, {"member": "Al", "note": "Its flat form's atoms differ in height by 1.3 Å, so that form isn't a level layer. A reacted structure lies 0.4 eV lower in r²SCAN+rVV10. Its own record lists doubts.", "r²SCAN+rVV10": -0.09, "PBEsol": -0.1, "rev-vdW-DF2": -0.15, "HSE06+D3(BJ)": -0.06}, {"member": "Au", "note": "Its own record lists doubts.", "r²SCAN+rVV10": -0.19, "PBEsol": -0.15, "rev-vdW-DF2": -0.22, "HSE06+D3(BJ)": -0.21}, {"member": "Co", "note": "Its flat form's atoms differ in height by 1.2 Å, so that form isn't a level layer. A reacted structure lies 1.8 eV lower in r²SCAN+rVV10. Its own record lists doubts.", "r²SCAN+rVV10": -0.29, "PBEsol": -0.7, "rev-vdW-DF2": -0.56, "HSE06+D3(BJ)": 0.04}, {"member": "Cu", "note": "Its flat form's atoms differ in height by 1.1 Å, so that form isn't a level layer. Its own record lists doubts.", "r²SCAN+rVV10": 0.03, "PBEsol": 0.06, "rev-vdW-DF2": 0.06, "HSE06+D3(BJ)": -0.01}, {"member": "Fe", "note": "A reacted structure lies 1.8 eV lower in r²SCAN+rVV10. Its own record lists doubts.", "r²SCAN+rVV10": -0.57, "PBEsol": -0.78, "rev-vdW-DF2": -0.68, "HSE06+D3(BJ)": -0.25}, {"member": "In", "note": "Its flat form's atoms differ in height by 1.0 Å, so that form isn't a level layer. Its own record lists doubts.", "r²SCAN+rVV10": 0.4, "PBEsol": 0.16, "rev-vdW-DF2": 0.36, "HSE06+D3(BJ)": 0.55}, {"member": "Ir", "note": "Its flat form's atoms differ in height by 1.0 Å, so that form isn't a level layer. A reacted structure lies 0.5 eV lower in r²SCAN+rVV10. Its own record lists doubts.", "r²SCAN+rVV10": -0.23, "PBEsol": -0.28, "rev-vdW-DF2": -0.23, "HSE06+D3(BJ)": -0.22}, {"member": "Mg", "note": "Its own record lists doubts.", "r²SCAN+rVV10": -0.75, "PBEsol": -0.84, "rev-vdW-DF2": -0.52, "HSE06+D3(BJ)": -0.62}, {"member": "Mn", "note": "A reacted structure lies 1.9 eV lower in r²SCAN+rVV10. Its own record lists doubts.", "r²SCAN+rVV10": -0.85, "PBEsol": -0.45, "rev-vdW-DF2": -0.3, "HSE06+D3(BJ)": -0.89}, {"member": "Mo", "note": "Its flat form's atoms differ in height by 0.9 Å, so that form isn't a level layer. A reacted structure lies 1.4 eV lower in r²SCAN+rVV10. Its own record lists doubts.", "r²SCAN+rVV10": 0.48, "PBEsol": 0.61, "HSE06+D3(BJ)": 0.57}, {"member": "Nb", "note": "A reacted structure lies 2.4 eV lower in r²SCAN+rVV10. Its own record lists doubts.", "r²SCAN+rVV10": 0.54, "PBEsol": 0.49, "rev-vdW-DF2": 0.43, "HSE06+D3(BJ)": 0.65}, {"member": "Ni", "note": "Its flat form's atoms differ in height by 1.1 Å, so that form isn't a level layer. A reacted structure lies 1.1 eV lower in r²SCAN+rVV10. Its own record lists doubts.", "r²SCAN+rVV10": -0.29, "HSE06+D3(BJ)": 0.31}, {"member": "Pd", "note": "Its flat form's atoms differ in height by 1.7 Å, so that form isn't a level layer. Its own record lists doubts.", "r²SCAN+rVV10": -1.53, "PBEsol": -1.49, "rev-vdW-DF2": -1.57, "HSE06+D3(BJ)": -1.52}, {"member": "Re", "note": "Its flat form's atoms differ in height by 1.1 Å, so that form isn't a level layer. A reacted structure lies 2.2 eV lower in r²SCAN+rVV10. Its own record lists doubts.", "r²SCAN+rVV10": -0.29, "rev-vdW-DF2": 0.02, "HSE06+D3(BJ)": -0.3}, {"member": "Rh", "note": "A reacted structure lies 0.4 eV lower in r²SCAN+rVV10. Its own record lists doubts.", "r²SCAN+rVV10": -0.48, "PBEsol": -0.61, "rev-vdW-DF2": -0.56, "HSE06+D3(BJ)": -0.64}, {"member": "Ru", "note": "Its flat form's atoms differ in height by 1.1 Å, so that form isn't a level layer. A reacted structure lies 0.9 eV lower in r²SCAN+rVV10. Its own record lists doubts.", "r²SCAN+rVV10": -0.31, "PBEsol": -0.05, "rev-vdW-DF2": -0.44, "HSE06+D3(BJ)": -0.36}, {"member": "Sn", "note": "Its own record lists doubts.", "r²SCAN+rVV10": 0.07, "PBEsol": -0.08, "rev-vdW-DF2": 0.03, "HSE06+D3(BJ)": 0.14}, {"member": "Ta", "note": "A reacted structure lies 4.3 eV lower in r²SCAN+rVV10. Its own record lists doubts.", "r²SCAN+rVV10": -0.52, "PBEsol": -1.24, "rev-vdW-DF2": -0.88, "HSE06+D3(BJ)": -0.61}, {"member": "Ti", "note": "Its flat form's atoms differ in height by 1.1 Å, so that form isn't a level layer. A reacted structure lies 8.5 eV lower in r²SCAN+rVV10. Its own record lists doubts.", "r²SCAN+rVV10": -0.4, "PBEsol": -0.61, "rev-vdW-DF2": -0.53, "HSE06+D3(BJ)": -0.23}, {"member": "W", "note": "A reacted structure lies 2.6 eV lower in r²SCAN+rVV10. In PBEsol and rev-vdW-DF2 a structure is from another search. Its own record lists doubts.", "r²SCAN+rVV10": 0.24, "PBEsol": 0.32, "HSE06+D3(BJ)": 0.28}, {"member": "Zn", "note": "Its flat form's atoms differ in height by 1.2 Å, so that form isn't a level layer.", "r²SCAN+rVV10": -0.61, "PBEsol": -0.76, "rev-vdW-DF2": -0.28, "HSE06+D3(BJ)": -0.29}], "agreement": {"margin": 0.05, "all methods": {"on_each_member's_sign": {"agree": 15, "disagree": 2, "too_close_to_tell": 5}, "on_each_pair's_order": {"agree": 155, "disagree": 41, "too_close_to_tell": 35}}, "HSE06+D3(BJ) against r²SCAN+rVV10": {"on_each_member's_sign": {"agree": 18, "disagree": 1, "too_close_to_tell": 3}, "on_each_pair's_order": {"agree": 187, "disagree": 16, "too_close_to_tell": 28}, "mean_difference": 0.0882, "mean_absolute_difference_as_percent_of_the_mean_size": 30.7, "mean_absolute_difference_in_changes_between_members_as_percent_of_their_mean_size": 35.1}, "PBEsol against r²SCAN+rVV10": {"on_each_member's_sign": {"agree": 16, "disagree": 1, "too_close_to_tell": 3}, "on_each_pair's_order": {"agree": 161, "disagree": 15, "too_close_to_tell": 14}, "mean_difference": -0.074, "mean_absolute_difference_as_percent_of_the_mean_size": 40.0, "mean_absolute_difference_in_changes_between_members_as_percent_of_their_mean_size": 45.0}, "rev-vdW-DF2 against r²SCAN+rVV10": {"on_each_member's_sign": {"agree": 15, "disagree": 0, "too_close_to_tell": 4}, "on_each_pair's_order": {"agree": 133, "disagree": 17, "too_close_to_tell": 21}, "mean_difference": 0.00105, "mean_absolute_difference_as_percent_of_the_mean_size": 35.3, "mean_absolute_difference_in_changes_between_members_as_percent_of_their_mean_size": 44.4}}}, {"quantity": "binding per atom, against lone adatoms, in eV", "methods_and_checks": ["Slab DFT in our DFT code, on the lowest flat and heaped clusters that a search with learned potentials and DFT found. Each semilocal method relaxed those, and any hybrid's or VASP's values are single points. A positive binding is a gain. One that breaks or much stretches a bond of the slab counts as reacted, and is used only where no other was found, or where most clusters react. A cluster is heaped if an atom sits on top of others, or stands over 1.2 Å above one and clearly further from the slab, so an upright one counts. Any other is called flat, and can be tilted, puckered or even three-dimensional. Either may be a saddle. This method missed our own marks against measurements. In r²SCAN+rVV10, dimers' binding on metals had a median error of 47% (0.09 eV; always guessing the measured median gives 34%), too strong in 6 of 14, with the right sign in 10 of 11 changes over 0.1 eV. Lone atoms' binding, nearly all on metals, had a median error of 26% (0.53 eV; always guessing the measured median gives 15%), too strong in 21 of 26, with the right sign in 48 of 62 changes over 0.1 eV. Whether the flat cluster of six is the lower gave the observed wetting in 50 of 59 pairs, and wrongly said 'wets' in 9 and 'does not wet' in 0, while guessing that metals alone are wetted gets 50. No nitride, silica or passivated face was among these. The search can miss a form's lowest cluster, and the slab, its mesh or a sheet's cell can be too small. A search of twice the effort from another seed, on 25 random pairs whose surface mostly stays intact, ended over 0.1 eV lower for 8 of 129 structures and as much higher for 1 (by at most 1.2 eV, or 11% of that one's binding against free atoms). It found 6 forms that the first hadn't, and missed 3. With a denser mesh (and a metal one layer thicker) or a wider sheet, the binding per atom of 12 clusters of four against free atoms moved by at most 0.09 eV (2%). Heaped less flat moved by at most 0.11 eV (10% of its mean size), but for one case whose new search missed the lowest heap, by 2.0 eV."], "members": [{"member": "Ag", "note": "Its own record lists doubts.", "r²SCAN+rVV10": 1.18, "PBEsol": 1.31, "rev-vdW-DF2": 1.19, "HSE06+D3(BJ)": 1.11}, {"member": "Al", "note": "Its flat form's atoms differ in height by 1.3 Å, so that form isn't a level layer. A reacted structure lies 0.4 eV lower in r²SCAN+rVV10. Its own record lists doubts.", "r²SCAN+rVV10": 1.2, "PBEsol": 1.19, "rev-vdW-DF2": 1.05, "HSE06+D3(BJ)": 1.05}, {"member": "Au", "note": "Its own record lists doubts.", "r²SCAN+rVV10": 1.62, "PBEsol": 1.68, "rev-vdW-DF2": 1.57, "HSE06+D3(BJ)": 1.55}, {"member": "Co", "note": "Its flat form's atoms differ in height by 1.2 Å, so that form isn't a level layer. A reacted structure lies 1.8 eV lower in r²SCAN+rVV10. Its own record lists doubts.", "r²SCAN+rVV10": 1.4, "PBEsol": 2.16, "rev-vdW-DF2": 1.9, "HSE06+D3(BJ)": 0.89}, {"member": "Cu", "note": "Its flat form's atoms differ in height by 1.1 Å, so that form isn't a level layer. Its own record lists doubts.", "r²SCAN+rVV10": 1.37, "PBEsol": 1.47, "rev-vdW-DF2": 1.37, "HSE06+D3(BJ)": 1.26}, {"member": "Fe", "note": "A reacted structure lies 1.8 eV lower in r²SCAN+rVV10. Its own record lists doubts.", "r²SCAN+rVV10": 1.39, "PBEsol": 2.1, "rev-vdW-DF2": 1.81, "HSE06+D3(BJ)": 0.82}, {"member": "In", "note": "Its flat form's atoms differ in height by 1.0 Å, so that form isn't a level layer. Its own record lists doubts.", "r²SCAN+rVV10": 0.83, "PBEsol": 0.92, "rev-vdW-DF2": 0.81, "HSE06+D3(BJ)": 0.77}, {"member": "Ir", "note": "Its flat form's atoms differ in height by 1.0 Å, so that form isn't a level layer. A reacted structure lies 0.5 eV lower in r²SCAN+rVV10. Its own record lists doubts.", "r²SCAN+rVV10": 2.58, "PBEsol": 2.52, "rev-vdW-DF2": 2.67, "HSE06+D3(BJ)": 2.31}, {"member": "Mg", "note": "Its own record lists doubts.", "r²SCAN+rVV10": 0.49, "PBEsol": 0.46, "rev-vdW-DF2": 0.28, "HSE06+D3(BJ)": 0.32}, {"member": "Mn", "note": "A reacted structure lies 1.9 eV lower in r²SCAN+rVV10. Its own record lists doubts.", "r²SCAN+rVV10": 0.87, "PBEsol": 1.12, "rev-vdW-DF2": 0.91, "HSE06+D3(BJ)": 0.51}, {"member": "Mo", "note": "Its flat form's atoms differ in height by 0.9 Å, so that form isn't a level layer. A reacted structure lies 1.4 eV lower in r²SCAN+rVV10. Its own record lists doubts.", "r²SCAN+rVV10": 2.13, "PBEsol": 3.39, "HSE06+D3(BJ)": 1.87}, {"member": "Nb", "note": "A reacted structure lies 2.4 eV lower in r²SCAN+rVV10. Its own record lists doubts.", "r²SCAN+rVV10": 2.54, "PBEsol": 3.42, "rev-vdW-DF2": 3.18, "HSE06+D3(BJ)": 2.4}, {"member": "Ni", "note": "Its flat form's atoms differ in height by 1.1 Å, so that form isn't a level layer. A reacted structure lies 1.1 eV lower in r²SCAN+rVV10. Its own record lists doubts.", "r²SCAN+rVV10": 1.22, "PBEsol": 0.95, "rev-vdW-DF2": 1.08, "HSE06+D3(BJ)": 1.13}, {"member": "Pd", "note": "Its flat form's atoms differ in height by 1.7 Å, so that form isn't a level layer. Its own record lists doubts.", "r²SCAN+rVV10": 0.86, "PBEsol": 0.66, "rev-vdW-DF2": 0.85, "HSE06+D3(BJ)": 0.76}, {"member": "Re", "note": "Its flat form's atoms differ in height by 1.1 Å, so that form isn't a level layer. A reacted structure lies 2.2 eV lower in r²SCAN+rVV10. Its own record lists doubts.", "r²SCAN+rVV10": 3.15, "PBEsol": 4.04, "rev-vdW-DF2": 3.64, "HSE06+D3(BJ)": 2.59}, {"member": "Rh", "note": "A reacted structure lies 0.4 eV lower in r²SCAN+rVV10. Its own record lists doubts.", "r²SCAN+rVV10": 1.52, "PBEsol": 1.71, "rev-vdW-DF2": 1.74, "HSE06+D3(BJ)": 1.25}, {"member": "Ru", "note": "Its flat form's atoms differ in height by 1.1 Å, so that form isn't a level layer. A reacted structure lies 0.9 eV lower in r²SCAN+rVV10. Its own record lists doubts.", "r²SCAN+rVV10": 2.32, "PBEsol": 2.78, "rev-vdW-DF2": 2.78, "HSE06+D3(BJ)": 1.99}, {"member": "Sb", "r²SCAN+rVV10": 2.2, "PBEsol": 2.63, "rev-vdW-DF2": 2.34, "HSE06+D3(BJ)": 2.17}, {"member": "Sn", "note": "Its own record lists doubts.", "r²SCAN+rVV10": 1.72, "PBEsol": 1.91, "rev-vdW-DF2": 1.77, "HSE06+D3(BJ)": 1.72}, {"member": "Ta", "note": "A reacted structure lies 4.3 eV lower in r²SCAN+rVV10. Its own record lists doubts.", "r²SCAN+rVV10": 3.39, "HSE06+D3(BJ)": 3.23}, {"member": "Ti", "note": "Its flat form's atoms differ in height by 1.1 Å, so that form isn't a level layer. A reacted structure lies 8.5 eV lower in r²SCAN+rVV10. Its own record lists doubts.", "r²SCAN+rVV10": 1.63, "PBEsol": 2.14, "rev-vdW-DF2": 1.9, "HSE06+D3(BJ)": 1.23}, {"member": "W", "note": "A reacted structure lies 2.6 eV lower in r²SCAN+rVV10. In PBEsol and rev-vdW-DF2 a structure is from another search. Its own record lists doubts.", "r²SCAN+rVV10": 3.47, "HSE06+D3(BJ)": 3.3}, {"member": "Zn", "note": "Its flat form's atoms differ in height by 1.2 Å, so that form isn't a level layer.", "r²SCAN+rVV10": 0.34, "PBEsol": 0.4, "rev-vdW-DF2": 0.13, "HSE06+D3(BJ)": 0.09}], "agreement": {"margin": 0.04, "all methods": {"on_each_member's_sign": {"agree": 23, "disagree": 0}, "on_each_pair's_order": {"agree": 213, "disagree": 27, "too_close_to_tell": 13}}, "HSE06+D3(BJ) against r²SCAN+rVV10": {"on_each_member's_sign": {"agree": 23, "disagree": 0}, "on_each_pair's_order": {"agree": 232, "disagree": 7, "too_close_to_tell": 14}, "mean_difference": -0.222, "mean_absolute_difference_as_percent_of_the_mean_size": 12.9, "mean_absolute_difference_in_changes_between_members_as_percent_of_their_mean_size": 18.7}, "PBEsol against r²SCAN+rVV10": {"on_each_member's_sign": {"agree": 21, "disagree": 0}, "on_each_pair's_order": {"agree": 181, "disagree": 13, "too_close_to_tell": 16}, "mean_difference": 0.305, "mean_absolute_difference_as_percent_of_the_mean_size": 23.2, "mean_absolute_difference_in_changes_between_members_as_percent_of_their_mean_size": 54.5}, "rev-vdW-DF2 against r²SCAN+rVV10": {"on_each_member's_sign": {"agree": 20, "disagree": 0}, "on_each_pair's_order": {"agree": 168, "disagree": 8, "too_close_to_tell": 14}, "mean_difference": 0.127, "mean_absolute_difference_as_percent_of_the_mean_size": 13.5, "mean_absolute_difference_in_changes_between_members_as_percent_of_their_mean_size": 35.3}}}, {"quantity": "energy per atom over the bulk metal, in eV", "methods_and_checks": ["Slab DFT in our DFT code, on the lowest flat and heaped clusters that a search with learned potentials and DFT found. Each semilocal method relaxed those, and any hybrid's or VASP's values are single points. A positive binding is a gain. One that breaks or much stretches a bond of the slab counts as reacted, and is used only where no other was found, or where most clusters react. A cluster is heaped if an atom sits on top of others, or stands over 1.2 Å above one and clearly further from the slab, so an upright one counts. Any other is called flat, and can be tilted, puckered or even three-dimensional. Either may be a saddle. This method missed our own marks against measurements. In r²SCAN+rVV10, dimers' binding on metals had a median error of 47% (0.09 eV; always guessing the measured median gives 34%), too strong in 6 of 14, with the right sign in 10 of 11 changes over 0.1 eV. Lone atoms' binding, nearly all on metals, had a median error of 26% (0.53 eV; always guessing the measured median gives 15%), too strong in 21 of 26, with the right sign in 48 of 62 changes over 0.1 eV. Whether the flat cluster of six is the lower gave the observed wetting in 50 of 59 pairs, and wrongly said 'wets' in 9 and 'does not wet' in 0, while guessing that metals alone are wetted gets 50. No nitride, silica or passivated face was among these. The search can miss a form's lowest cluster, and the slab, its mesh or a sheet's cell can be too small. A search of twice the effort from another seed, on 25 random pairs whose surface mostly stays intact, ended over 0.1 eV lower for 8 of 129 structures and as much higher for 1 (by at most 1.2 eV, or 11% of that one's binding against free atoms). It found 6 forms that the first hadn't, and missed 3. With a denser mesh (and a metal one layer thicker) or a wider sheet, the binding per atom of 12 clusters of four against free atoms moved by at most 0.09 eV (2%). Heaped less flat moved by at most 0.11 eV (10% of its mean size), but for one case whose new search missed the lowest heap, by 2.0 eV."], "members": [{"member": "Ag", "note": "Its own record lists doubts.", "r²SCAN+rVV10": 1.58, "PBEsol": 1.55, "rev-vdW-DF2": 1.35}, {"member": "Al", "note": "Its flat form's atoms differ in height by 1.3 Å, so that form isn't a level layer. A reacted structure lies 0.4 eV lower in r²SCAN+rVV10. Its own record lists doubts.", "r²SCAN+rVV10": 1.82, "PBEsol": 1.82, "rev-vdW-DF2": 1.6}, {"member": "Au", "note": "Its own record lists doubts.", "r²SCAN+rVV10": 1.66, "PBEsol": 1.6, "rev-vdW-DF2": 1.43}, {"member": "Co", "note": "Its flat form's atoms differ in height by 1.2 Å, so that form isn't a level layer. A reacted structure lies 1.8 eV lower in r²SCAN+rVV10. Its own record lists doubts.", "r²SCAN+rVV10": 2.65, "PBEsol": 2.85, "rev-vdW-DF2": 2.63}, {"member": "Cu", "note": "Its flat form's atoms differ in height by 1.1 Å, so that form isn't a level layer. Its own record lists doubts.", "r²SCAN+rVV10": 2.02, "PBEsol": 1.97, "rev-vdW-DF2": 1.74}, {"member": "Fe", "note": "A reacted structure lies 1.8 eV lower in r²SCAN+rVV10. Its own record lists doubts.", "r²SCAN+rVV10": 2.68, "PBEsol": 2.79, "rev-vdW-DF2": 2.57}, {"member": "Ir", "note": "Its flat form's atoms differ in height by 1.0 Å, so that form isn't a level layer. A reacted structure lies 0.5 eV lower in r²SCAN+rVV10. Its own record lists doubts.", "r²SCAN+rVV10": 3.69, "PBEsol": 3.74, "rev-vdW-DF2": 3.51}, {"member": "Mg", "note": "Its own record lists doubts.", "r²SCAN+rVV10": 1.14, "PBEsol": 1.07, "rev-vdW-DF2": 0.92}, {"member": "Mo", "note": "Its flat form's atoms differ in height by 0.9 Å, so that form isn't a level layer. A reacted structure lies 1.4 eV lower in r²SCAN+rVV10. Its own record lists doubts.", "r²SCAN+rVV10": 3.48, "PBEsol": 3.43}, {"member": "Nb", "note": "A reacted structure lies 2.4 eV lower in r²SCAN+rVV10. Its own record lists doubts.", "r²SCAN+rVV10": 3.18, "PBEsol": 3.24, "rev-vdW-DF2": 3.12}, {"member": "Ni", "note": "Its flat form's atoms differ in height by 1.1 Å, so that form isn't a level layer. A reacted structure lies 1.1 eV lower in r²SCAN+rVV10. Its own record lists doubts.", "r²SCAN+rVV10": 2.45, "PBEsol": 2.48, "rev-vdW-DF2": 2.29}, {"member": "Pd", "note": "Its flat form's atoms differ in height by 1.7 Å, so that form isn't a level layer. Its own record lists doubts.", "r²SCAN+rVV10": 2.12, "PBEsol": 2.18, "rev-vdW-DF2": 2.02}, {"member": "Re", "note": "Its flat form's atoms differ in height by 1.1 Å, so that form isn't a level layer. A reacted structure lies 2.2 eV lower in r²SCAN+rVV10. Its own record lists doubts.", "r²SCAN+rVV10": 4.38, "PBEsol": 4.39, "rev-vdW-DF2": 4.18}, {"member": "Rh", "note": "A reacted structure lies 0.4 eV lower in r²SCAN+rVV10. Its own record lists doubts.", "r²SCAN+rVV10": 3.0, "PBEsol": 3.13, "rev-vdW-DF2": 2.94}, {"member": "Ru", "note": "Its flat form's atoms differ in height by 1.1 Å, so that form isn't a level layer. A reacted structure lies 0.9 eV lower in r²SCAN+rVV10. Its own record lists doubts.", "r²SCAN+rVV10": 3.59, "PBEsol": 3.74, "rev-vdW-DF2": 3.51}, {"member": "Ta", "note": "A reacted structure lies 4.3 eV lower in r²SCAN+rVV10. Its own record lists doubts.", "r²SCAN+rVV10": 3.69, "PBEsol": 3.5, "rev-vdW-DF2": 3.43}, {"member": "Ti", "note": "Its flat form's atoms differ in height by 1.1 Å, so that form isn't a level layer. A reacted structure lies 8.5 eV lower in r²SCAN+rVV10. Its own record lists doubts.", "r²SCAN+rVV10": 2.29, "PBEsol": 2.34, "rev-vdW-DF2": 2.25}, {"member": "W", "note": "A reacted structure lies 2.6 eV lower in r²SCAN+rVV10. In PBEsol and rev-vdW-DF2 a structure is from another search. Its own record lists doubts.", "r²SCAN+rVV10": 4.39, "PBEsol": 4.29}, {"member": "Zn", "note": "Its flat form's atoms differ in height by 1.2 Å, so that form isn't a level layer.", "r²SCAN+rVV10": 1.19, "PBEsol": 1.12, "rev-vdW-DF2": 0.85}], "agreement": {"margin": 0.04, "all methods": {"on_each_member's_sign": {"agree": 19, "disagree": 0}, "on_each_pair's_order": {"agree": 164, "disagree": 2, "too_close_to_tell": 5}}, "PBEsol against r²SCAN+rVV10": {"on_each_member's_sign": {"agree": 19, "disagree": 0}, "on_each_pair's_order": {"agree": 166, "disagree": 1, "too_close_to_tell": 4}, "mean_difference": 0.0121, "mean_absolute_difference_as_percent_of_the_mean_size": 2.9, "mean_absolute_difference_in_changes_between_members_as_percent_of_their_mean_size": 9.4}, "rev-vdW-DF2 against r²SCAN+rVV10": {"on_each_member's_sign": {"agree": 17, "disagree": 0}, "on_each_pair's_order": {"agree": 130, "disagree": 2, "too_close_to_tell": 4}, "mean_difference": -0.164, "mean_absolute_difference_as_percent_of_the_mean_size": 6.5, "mean_absolute_difference_in_changes_between_members_as_percent_of_their_mean_size": 9.9}}}]}